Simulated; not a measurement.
{"series": "Core-level shifts of O in zinc-blende InP", "what_changes": "its site, its partner and the charge", "about": "These values are gathered from the members' own records, and the series may have further members that aren't given here. A pair of members is compared in the methods that have both. The methods disagree on it if two put it in opposite orders, each by more than any stated margin, and it's otherwise too close to tell if one is within that margin. Signs are counted likewise. A percentage is null where the mean size is within the margin. Agreement between methods doesn't show that they're right.", "quantities": [{"quantity": "its O 1s shift, against the line of O_P(+1) in the same crystal, in eV", "methods_and_checks": ["Each is a ΔSCF shift in VASP, with a whole core hole, on r²SCAN's structure in a cell of 216 sites, and is positive for a higher binding energy. A small v is a vacancy. This method missed its lab check: r²SCAN's shifts of hosts' atoms were a mean 56% off those measured for the same bonds at surfaces, at interfaces and in films, mostly too large at charged defects and too small at neutral ones, and its shifts of guests were 89% off. That of Si–H in silicon had the wrong sign, and no metal's line was checked. With one k-point, atoms that should be alike beside a deep defect in silicon can differ in their places and shifts, and the most shifted of them is the one given. This host's narrow gap probably gives it the same error."], "members": [{"member": "Be_In–O_P(+2)", "note": "The O has 1 Be at 1.50 Å and 1 P at 1.61 Å.", "r²SCAN": 0.8, "HSE06": 0.7, "PBEsol": 0.79}, {"member": "Be_In–O_P(0)", "note": "The O has 3 In at 2.18 Å.", "r²SCAN": -0.78, "HSE06": -0.81, "PBEsol": -0.74}, {"member": "C_P–O_P(0)", "note": "The O has 3 In at 2.21 Å.", "r²SCAN": -0.65, "HSE06": -0.68, "PBEsol": -0.62}, {"member": "Cd_In–O_P(0)", "note": "The O has 3 In at 2.24 Å and 1 Cd at 2.69 Å. In r²SCAN an atom of Cd_In–O_P(0) moved 0.46 Å from the start, which was HSE06's shape, so the two functionals may differ on its structure.", "r²SCAN": -0.48, "HSE06": -0.5, "PBEsol": -0.45}, {"member": "Mg_In–O_P(0)", "note": "The O has 1 Mg at 2.09 Å and 3 In at 2.33 Å.", "r²SCAN": -0.17, "HSE06": -0.2, "PBEsol": -0.18}, {"member": "N_P–O_P(+1)", "note": "The O has 3 In at 2.22 to 2.23 Å.", "r²SCAN": -0.42, "HSE06": -0.45, "PBEsol": -0.4}, {"member": "N_P–O_P(-1)", "note": "The O has 3 In at 2.16 to 2.19 Å.", "r²SCAN": -1.34, "HSE06": -1.39, "PBEsol": -1.19}, {"member": "O_P–H_i(+2)", "note": "The O has 1 H at 0.98 Å and 2 In at 2.29 Å.", "r²SCAN": 1.46, "HSE06": 1.44, "PBEsol": 1.28}, {"member": "O_P–O_P(0)", "note": "The O has 4 In at 2.20 to 2.70 Å.", "r²SCAN": -0.81, "HSE06": -0.85, "PBEsol": -0.72}, {"member": "O_P–P_In(+1)", "note": "The O has 3 In at 2.17 Å.", "r²SCAN": -0.75, "HSE06": -0.77, "PBEsol": -0.68}, {"member": "O_P–P_In(+3)", "note": "The O has 1 P at 1.52 Å.", "r²SCAN": 0.7, "HSE06": 0.62, "PBEsol": 0.59}, {"member": "O_P–Si_In(+2)", "note": "The O has 1 Si at 1.63 Å and 1 In at 2.26 Å.", "r²SCAN": 0.21, "HSE06": 0.17, "PBEsol": 0.16}, {"member": "O_P–Si_In(0)", "note": "The O has 1 Si at 1.62 Å and 1 In at 2.25 Å.", "r²SCAN": -0.5, "HSE06": -0.58, "PBEsol": -0.48}, {"member": "O_P–Sn_In(0)", "note": "The O has 3 In at 2.17 Å.", "r²SCAN": -1.1, "HSE06": -1.12, "PBEsol": -0.99}, {"member": "O_P–v_In(-2)", "note": "The O has 3 In at 2.17 Å.", "r²SCAN": -1.22, "HSE06": -1.25, "PBEsol": -1.15}, {"member": "O_i(0)", "note": "The O has 1 P at 1.58 Å and 1 In at 2.09 Å.", "r²SCAN": -0.47, "HSE06": -0.6, "PBEsol": -0.43}], "agreement": {"margin": 0.1, "all methods": {"on_each_member's_sign": {"agree": 16, "disagree": 0}, "on_each_pair's_order": {"agree": 105, "disagree": 0, "too_close_to_tell": 15}}, "HSE06 against r²SCAN": {"on_each_member's_sign": {"agree": 16, "disagree": 0}, "on_each_pair's_order": {"agree": 107, "disagree": 0, "too_close_to_tell": 13}, "mean_difference": -0.0469, "mean_absolute_difference_as_percent_of_the_mean_size": 6.3, "mean_absolute_difference_in_changes_between_members_as_percent_of_their_mean_size": 4.0}, "PBEsol against r²SCAN": {"on_each_member's_sign": {"agree": 16, "disagree": 0}, "on_each_pair's_order": {"agree": 107, "disagree": 0, "too_close_to_tell": 13}, "mean_difference": 0.0194, "mean_absolute_difference_as_percent_of_the_mean_size": 8.7, "mean_absolute_difference_in_changes_between_members_as_percent_of_their_mean_size": 10.4}}}]}